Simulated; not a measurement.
{"material": "P6/mmm BaAg₅(11-21) on Pnnm FeP₂(010)", "family": "metals on semiconductors and insulators", "design": {"substrate": "FeP2", "film": "BaAg5", "fit": 1}, "method": "One abrupt interface between two stoichiometric slabs in vacuum, at 0 K, with the film strained to the substrate. Each crystal was relaxed beforehand in r²SCAN+rVV10 in VASP. The learned potential PET-MAD ranked its faces and endings, and with D3 chose the arrangement, and but for a ferromagnet set the film's thinning and inner displacements and each slab's far face, which DFT holds as they are. r²SCAN+rVV10 in our DFT code (PAW, 480 eV, dipole correction) relaxed up to 6 Å on each side of the interface, and the same atoms of each slab alone, for up to three pairs of endings. The values are those of the pair with the highest work of separation less what its two cuts cost in the potential. Band edges are those of the unstrained bulk crystals in HSE06, plus any spin–orbit shift from r²SCAN in VASP, lined up by the atoms' potentials in each slab's middle, and followed to the interface along any field there.", "check_against_measurements": {"summary": "The barriers were compared with published measurements on 249 pairs, whatever face was measured and with a pair's two barriers related by its measured gap, and were 0.45 eV off for electrons and 0.53 for holes (root mean square), with the largest misses on wide gaps. Their differences between two substrates under one metal beat predicting none, though for electrons only narrowly without the gaps of over 5 eV, but those between two metals on one substrate didn't: they were 0.44 eV off against 0.38, though 70% of those measured at 0.2 eV or more had the right sign. The works were compared with those of 62 pairs, mostly from liquid drops on ceramics or glass and then raised by 28% (the median by which the solid metals' calculated surface energies exceed their liquids' measured surface tensions), and were 0.76 J/m² too high on average, most of all on nitrides, SiC and diamond, and their differences were worse than predicting none (1.04 against 0.54 J/m²). The dipole is unchecked. Where two metals' barriers were calculated to differ by 0.65 eV or more, the measured difference was typically a third of that, so a ranking of metals is the calculation's, and may not hold in real contacts. The 25 electron barriers that were calculated at 0.6 eV or less, with 1.5 eV or more for holes, were 0.5 eV too low on average. About a fifth of the library was added after this comparison: most of its magnets, ordered alloys and semimetals, every crystal of over 24 atoms, and those with Pr, Nd or a noble gas. Eleven electron barriers with those metals, seven of them Cr's, were then 0.77 eV off, or 0.43 without Cr on BN, which was 2.2 eV too low. Three more were stopped unfinished.", "properties": {"electron barrier": {"bar": "missed, with an error in a change of substrate of 0.63 eV, against a bar of 0.40 and 1.31 for predicting no change", "least_change_taken_as_resolved": "0.65 eV"}, "hole barrier": {"bar": "missed, with an error in a change of substrate of 0.80 eV, against a bar of 0.40 and 1.71 for predicting no change", "least_change_taken_as_resolved": "0.8 eV"}}, "failed": {"a barrier's change between two metals on one substrate": "an error of 0.44 eV, against a bar of 0.40 and 0.38 for predicting no change", "work of separation": "an error in a change of 1.04 J/m², against a bar of 0.45 and 0.54 for predicting no change"}}, "known_limit": "Against measurements of liquid metals on crystals with a gap, this method's works of separation did worse than predicting no change. They are those of ideal, clean faces, and can be many times the measured ones, above all on diamond, SiC and nitrides. Where a line on other endings gives only their values, their warnings weren't printed. Such an ending may have a field, charge in its bands, next to no gap or rearranged atoms, as about half of those in a test of junctions did.", "warnings": ["Nothing tests whether the two crystals would react, or whether this interface could be grown. Other faces, endings or oxygen contents can give very different values."], "caution": "Some of these results are doubtful; see the notes after them.", "substrate": {"formula": "FeP2", "space_group": "Pnnm", "lattice_lengths_A": [4.918, 5.621, 2.711], "face": "(010)", "cells_in_the_ending": 1, "outer_planes_before_relaxing": "P, Fe at 0.7 Å, P at 1.5 Å, P at 2.8 Å", "hse06_gap_eV": 1.61, "spin_orbit_coupling_included": false, "bare_ionisation_energy_eV": 6.5, "bare_electron_affinity_eV": 4.88}, "film": {"formula": "BaAg5", "space_group": "P6/mmm", "lattice_lengths_A": [5.825, 5.825, 4.541], "face": "(11-21)", "cells_in_the_ending": 1, "outer_planes_before_relaxing": "Ag, BaAg₄ at 1.2 Å, Ag at 2.5 Å", "bare_work_function_eV": 3.28}, "fit": "1 cell of BaAg₅(11-21) on 4 of FeP₂(010), with [2-1-1-3] along [102], in 53.3 Å² and 126 atoms; the film is strained by +0.5% and −2.5% in the plane and +1.2% along its normal", "values": {"electron_barrier_eV": 0.34, "hole_barrier_eV": 1.28, "work_of_separation_J_per_m2": 1.63, "shortest_distance_across_A": 2.53, "interface_dipole_eV": -1.94}, "standard_errors": {"work_of_separation_J_per_m2": 0.02, "electron_barrier_eV": 0.2, "hole_barrier_eV": 0.2, "interface_dipole_eV": 0.01}, "definitions": {"electron_barrier_eV": "The substrate's conduction edge less the Fermi level.", "hole_barrier_eV": "The Fermi level less the substrate's valence edge.", "work_of_separation_J_per_m2": "The energy to part the interface into two relaxed slabs, with the film still strained.", "shortest_distance_across_A": "The shortest distance between an atom of the substrate and one of the film.", "interface_dipole_eV": "How far joining raises the film's levels against the substrate's, from where a common vacuum level puts them.", "standard_errors": "Rough allowances for tied endings, a field in a slab or charge in r²SCAN's bands. They aren't statistical, and leave out the method's own error."}, "search": ["the learned potential PET-MAD, with D3's dispersion, relaxed 32 placings of 2 pairs of endings, and has a work of separation of 1.90 J/m² for this one", "FeP₂ ends, before relaxing and in one cell of its face, in P, Fe at 0.7 Å, P at 1.5 Å, P at 2.8 Å", "BaAg₅ ends, before relaxing and in one cell of its face, in Ag, BaAg₄ at 1.2 Å, Ag at 2.5 Å"], "other_endings": ["in the same DFT with BaAg₅ ending in BaAg₄, Ag at 1.2 Å, BaAg₄ at 2.5 Å, which ranks 0.04 J/m² behind: electron barrier 0.32 eV, hole barrier 1.29 eV, dipole −1.91 eV and work of separation 1.59 J/m²", "another pair of endings ties with the first, in this ranking or in the potential's alone, so its values could have come first"], "bonding": "shortest distance across 2.53 Å (Ag–P, the film's atom first); contacts within 1.17 times their covalent radii and 0.7 Å of both atoms' shortest: Ag–P 11.3 per nm² at 2.53–2.93 Å, Ag–Fe 3.8 per nm² at 2.79–2.83 Å, Ba–Fe 1.9 per nm² at 3.13 Å, Ba–P 3.8 per nm² at 3.21–3.63 Å", "structure": {"cell_A": [[5.422, 4.918, 0.0], [-5.422, 4.918, 0.0], [0.0, 0.0, 48.0]], "symbols": "P Fe P P Fe P P Fe P P Fe P P Fe P P Fe P P Fe P P Fe P P Fe P P Fe P P Fe P P Fe P P Fe P P Fe P P Fe P P Fe P P Fe P P Fe P P Fe P P Fe P P Fe P P Fe P P Fe P P Fe P P Fe P P Fe P P Fe P P Fe P P Fe P P Fe P P Fe P P Fe P Ba Ag Ag Ag Ag Ag Ba Ag Ag Ag Ag Ag Ba Ag Ag Ag Ag Ag Ba Ag Ag Ag Ag Ag Ba Ag Ag Ag Ag Ag", "substrate_atoms": 96, "positions_from_the_learned_potential_A": [[2.71, 4.11, 7.29], [-1.36, 7.46, 8.12], [-2.71, 5.82, 8.73], [-1.36, 8.23, 10.1], [-2.71, 4.92, 10.82], [-1.35, 6.52, 11.55], [2.71, 4.08, 12.88], [-1.36, 7.38, 13.61], [-2.71, 5.76, 14.34], [-1.36, 8.22, 15.69], [-2.71, 4.92, 16.42], [-1.36, 6.54, 17.16], [2.71, 4.08, 18.5], [-1.36, 7.38, 19.23], [-2.71, 5.76, 19.97], [-1.36, 8.22, 21.31], [-2.71, 4.92, 22.04], [-1.36, 6.54, 22.78], [2.71, 4.07, 24.1], [-1.35, 7.38, 24.84], [-2.71, 5.76, 25.53], [-1.35, 8.27, 26.9], [-2.7, 4.99, 27.53], [-1.34, 6.52, 28.32], [0.0, 4.11, 7.29], [1.35, 2.54, 8.12], [0.0, 0.9, 8.73], [1.36, 3.31, 10.1], [0.0, 0.01, 10.82], [1.36, 1.61, 11.55], [-0.0, 4.08, 12.88], [1.36, 2.46, 13.61], [-0.0, 0.84, 14.34], [1.36, 3.3, 15.69], [0.0, 0.0, 16.42], [1.36, 1.62, 17.16], [-0.0, 4.08, 18.5], [1.36, 2.46, 19.23], [-0.0, 0.84, 19.97], [1.36, 3.3, 21.31], [0.0, 0.0, 22.04], [1.36, 1.62, 22.78], [-0.0, 4.06, 24.1], [1.35, 2.46, 24.84], [0.0, 0.85, 25.55], [1.36, 3.33, 26.92], [-0.0, 0.07, 27.56], [1.35, 1.63, 28.36], [0.0, 9.02, 7.29], [1.35, 7.46, 8.12], [0.0, 5.82, 8.73], [1.36, 8.23, 10.1], [0.0, 4.92, 10.82], [1.36, 6.52, 11.55], [-0.0, 9.0, 12.88], [1.36, 7.38, 13.61], [0.0, 5.76, 14.34], [1.36, 8.22, 15.69], [-0.0, 4.92, 16.42], [1.36, 6.54, 17.16], [-0.0, 9.0, 18.5], [1.36, 7.38, 19.23], [0.0, 5.76, 19.97], [1.36, 8.22, 21.31], [-0.0, 4.92, 22.04], [1.36, 6.54, 22.78], [0.0, 8.99, 24.1], [1.36, 7.38, 24.85], [0.0, 5.76, 25.54], [1.36, 8.28, 26.93], [0.01, 4.97, 27.53], [1.35, 6.51, 28.36], [-2.71, 4.11, 7.29], [-1.36, 2.54, 8.12], [2.71, 5.82, 8.73], [-1.36, 3.31, 10.1], [2.71, 4.92, 10.82], [-1.35, 1.61, 11.55], [-2.71, 4.08, 12.88], [-1.36, 2.46, 13.61], [2.71, 5.76, 14.34], [-1.36, 3.3, 15.69], [2.71, 4.92, 16.42], [-1.36, 1.62, 17.16], [-2.71, 4.08, 18.5], [-1.36, 2.46, 19.23], [2.71, 5.76, 19.97], [-1.36, 3.3, 21.31], [2.71, 4.92, 22.04], [-1.36, 1.62, 22.78], [-2.71, 4.06, 24.09], [-1.36, 2.46, 24.84], [2.71, 5.76, 25.55], [-1.36, 3.35, 26.91], [2.71, 4.97, 27.55], [-1.37, 1.65, 28.35], [2.77, 3.94, 40.71], [-2.79, 5.44, 40.55], [2.63, 7.36, 40.55], [0.01, 1.44, 40.45], [0.01, 6.43, 40.45], [-0.79, 3.94, 39.33], [-4.28, 3.93, 38.07], [1.16, 5.5, 38.06], [1.17, 2.37, 38.07], [-1.57, 6.4, 38.09], [-1.57, 1.48, 38.09], [3.13, 3.93, 36.86], [-0.39, 3.93, 35.61], [-0.39, 0.65, 35.61], [-0.39, 7.22, 35.61], [2.32, 6.39, 35.61], [-3.1, 6.4, 35.61], [-3.88, 3.93, 34.37], [3.52, 3.93, 33.2], [-1.96, 5.56, 33.14], [-1.95, 2.32, 33.15], [0.79, 1.45, 33.13], [0.81, 6.42, 33.11], [0.01, 3.94, 32.04], [-3.27, 3.92, 30.34], [1.9, 5.39, 30.58], [1.89, 2.46, 30.65], [-0.74, 6.38, 30.77], [-0.76, 1.5, 30.76], [4.09, 3.9, 29.72]], "relaxed_positions_A": [[2.71, 4.11, 7.29], [-1.36, 7.46, 8.12], [-2.71, 5.82, 8.73], [-1.36, 8.23, 10.1], [-2.71, 4.92, 10.82], [-1.35, 6.52, 11.55], [2.71, 4.08, 12.88], [-1.36, 7.38, 13.61], [-2.71, 5.76, 14.34], [-1.36, 8.22, 15.69], [-2.71, 4.92, 16.42], [-1.36, 6.54, 17.16], [2.71, 4.08, 18.5], [-1.36, 7.38, 19.23], [-2.71, 5.76, 19.97], [-1.36, 8.22, 21.31], [-2.71, 4.92, 22.04], [-1.36, 6.54, 22.78], [2.71, 4.07, 24.12], [-1.35, 7.37, 24.86], [-2.72, 5.76, 25.55], [-1.36, 8.24, 26.95], [-2.7, 4.97, 27.52], [-1.34, 6.46, 28.4], [0.0, 4.11, 7.29], [1.35, 2.54, 8.12], [0.0, 0.9, 8.73], [1.36, 3.31, 10.1], [0.0, 0.01, 10.82], [1.36, 1.61, 11.55], [0.0, 4.08, 12.88], [1.36, 2.46, 13.61], [0.0, 0.84, 14.34], [1.36, 3.3, 15.69], [0.0, 0.0, 16.42], [1.36, 1.62, 17.16], [0.0, 4.08, 18.5], [1.36, 2.46, 19.23], [0.0, 0.84, 19.97], [1.36, 3.3, 21.31], [0.0, 0.0, 22.04], [1.36, 1.62, 22.78], [-0.0, 4.06, 24.11], [1.35, 2.46, 24.85], [-0.0, 0.84, 25.58], [1.37, 3.31, 26.96], [-0.02, 0.05, 27.59], [1.35, 1.58, 28.41], [0.0, 9.02, 7.29], [1.35, 7.46, 8.12], [0.0, 5.82, 8.73], [1.36, 8.23, 10.1], [0.0, 4.92, 10.82], [1.36, 6.52, 11.55], [0.0, 9.0, 12.88], [1.36, 7.38, 13.61], [0.0, 5.76, 14.34], [1.36, 8.22, 15.69], [0.0, 4.92, 16.42], [1.36, 6.54, 17.16], [0.0, 9.0, 18.5], [1.36, 7.38, 19.23], [0.0, 5.76, 19.97], [1.36, 8.22, 21.31], [0.0, 4.92, 22.04], [1.36, 6.54, 22.78], [0.0, 8.99, 24.12], [1.35, 7.37, 24.86], [0.0, 5.76, 25.57], [1.34, 8.25, 26.96], [0.01, 4.96, 27.56], [1.36, 6.5, 28.44], [-2.71, 4.11, 7.29], [-1.36, 2.54, 8.12], [2.71, 5.82, 8.73], [-1.36, 3.31, 10.1], [2.71, 4.92, 10.82], [-1.35, 1.61, 11.55], [-2.71, 4.08, 12.88], [-1.36, 2.46, 13.61], [2.71, 5.76, 14.34], [-1.36, 3.3, 15.69], [2.71, 4.92, 16.42], [-1.36, 1.62, 17.16], [-2.71, 4.08, 18.5], [-1.36, 2.46, 19.23], [2.71, 5.76, 19.97], [-1.36, 3.3, 21.31], [2.71, 4.92, 22.04], [-1.36, 1.62, 22.78], [-2.71, 4.06, 24.1], [-1.36, 2.45, 24.85], [2.71, 5.76, 25.58], [-1.36, 3.32, 26.92], [2.72, 4.96, 27.59], [-1.37, 1.64, 28.42], [2.83, 3.94, 40.84], [-2.74, 5.44, 40.67], [2.69, 7.36, 40.67], [0.06, 1.45, 40.58], [0.06, 6.44, 40.58], [-0.73, 3.94, 39.45], [-4.22, 3.94, 38.19], [1.22, 5.51, 38.19], [1.22, 2.37, 38.19], [-1.52, 6.4, 38.22], [-1.52, 1.48, 38.21], [3.18, 3.94, 36.99], [-0.33, 3.94, 35.74], [-0.34, 0.65, 35.74], [-0.34, 7.23, 35.74], [2.37, 6.4, 35.74], [-3.05, 6.4, 35.74], [-3.83, 3.94, 34.52], [3.55, 3.95, 33.27], [-1.96, 5.56, 33.25], [-1.96, 2.33, 33.26], [0.79, 1.48, 33.25], [0.8, 6.41, 33.24], [-0.02, 3.93, 32.1], [-3.24, 3.96, 30.44], [1.87, 5.35, 30.69], [1.86, 2.47, 30.73], [-0.76, 6.39, 30.89], [-0.8, 1.47, 30.89], [4.11, 3.91, 29.82]], "largest_force_eV_per_A": 0.02}, "notes_on_the_results": {"warnings": ["Alone, the slab of FeP₂ has states deep in its gap, as a face that isn't fully reconstructed does. Its bare levels, the dipole and the work may therefore be far from a real surface's.", "The Fermi level has reached r²SCAN's own conduction band, whose carriers hold it back, so the barriers are less sure. The edges are read just behind the relaxed atoms."]}, "run_times": ["structure search with the learned potential PET-MAD and D3 (126 atoms): 352 s on 16 vCPUs (AMD EPYC).", "r²SCAN+rVV10 potentials and edges of a bulk crystal in our DFT code (6 atoms): 7 s on 16 vCPUs (AMD EPYC).", "HSE06 band edges of a bulk crystal in our DFT code (6 atoms): 6 s on 16 vCPUs (AMD EPYC).", "r²SCAN+rVV10 relaxation of a slab in our DFT code, 5 runs (30 to 126 atoms): 18 to 325 s each on 16 vCPUs (AMD EPYC).", "r²SCAN+rVV10 single point of a slab in our DFT code, 5 runs (30 to 126 atoms): 45 to 652 s each on 16 vCPUs (AMD EPYC, Intel Xeon)."]}